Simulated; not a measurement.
{"formula": "BaSbTe2F", "space_group": "P4/nmm", "property": "lattice thermal conductivity", "of": {"temperature_K": 300}, "method": {"name": "harmonic phonons by finite displacements in r²SCAN+rVV10", "program": "Our DFT code for the forces and phonopy 4.13 for the interpolation, with our own scripts for the force constants and sums", "known_error": "In our tests of r²SCAN, 11 of 136 crystals with a measured structure had an imaginary mode, and in 7 crystals whose lowest mode was at 20i to 73i cm⁻¹, VASP's lay within 9 cm⁻¹ of it."}, "notes": ["The values leave out spin–orbit coupling.", "The remaining notes are on the crystal's structure and ground state.", "The ground state's two gaps alone don't show whether spin–orbit coupling has inverted the bands.", "Without spin–orbit coupling, a narrow gap in r²SCAN+rVV10 of a compound of Sb, Te, Hg or Tl can be too wide as well as too narrow.", "With spin–orbit coupling a gap in r²SCAN+rVV10 is usually too narrow, unless the bands are inverted, so it needn't be nearer the real one than the gap without."], "structure": {"origin_choice": 2, "cell": {"a": 4.387, "c": 15.736}, "sites": [["Ba", "2c", 0.25, 0.25, 0.0946], ["Sb", "2c", 0.25, 0.25, 0.6269], ["Te", "2c", 0.25, 0.25, 0.3991], ["Te", "2c", 0.25, 0.25, 0.8018], ["F", "2a", 0.75, 0.25, 0]], "relaxed_in": "r²SCAN+rVV10", "starting_structure": "a guess, made by putting other elements into a structure that a learned potential had relaxed, and scaling its cell"}, "values": {"conductivity_W_per_m_K": null}, "ground_state": {"method": "r²SCAN+rVV10", "program": "our DFT code", "energy_above_hull_meV_per_atom": 39, "magnetic_order": "none"}, "notes_on_the_results": {"notes": ["No conductivity was calculated, since the Boltzmann equation needs every phonon to be real.", "There are imaginary modes at 4 of the 6 wavevectors that were calculated. The lowest calculated mode is 103i cm⁻¹ at Γ. It has 50% of its kinetic energy on Sb and 50% on Te, and moves the atoms mostly perpendicular to c. So the crystal would distort at 0 K, unless zero-point motion prevents it. Heat can make such a structure stable, which harmonic phonons can't show."]}, "run_times": {"this_property": ["Our DFT code, r²SCAN+rVV10 single point (10 atoms, 256 k-points): 29 s on 4 vCPUs (AMD EPYC).", "Our DFT code, r²SCAN+rVV10 single point, 31 runs: from 20 s (10 atoms, 256 k-points) to 57 s (20 atoms, 128 k-points) on 16 vCPUs (AMD EPYC), summing to 20 min.", "phonopy, phonon spectrum and thermal properties from given force constants (10 atoms): 2 s on 4 vCPUs (AMD EPYC).", "phonopy, phonon density of states from given force constants (10 atoms): 2 s on 4 vCPUs (AMD EPYC).", "Together these used 5.4 vCPU-hours."]}}